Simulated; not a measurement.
{"material": "Fm-3m Co₂MnAl(100) on F-43m AlSb(100)", "family": "metals on semiconductors and insulators", "design": {"substrate": "AlSb", "film": "Co2MnAl", "fit": 1}, "method": "Our DFT code. r²SCAN+rVV10 with PAW at 480 eV and a dipole correction, on two stoichiometric slabs that meet at one interface, in vacuum. A metal's slab is about 12 Å thick, and another's about 18 to 22 Å, or less in the densest crystals. The learned potential PET-MAD, with D3, thins the strained film, relaxes each slab's far face, and searches the placings of a few stored endings. It moves a magnetic metal, and some other magnets, only as a whole, and those thin as a usual metal does. For up to three pairs of endings, DFT then relaxes up to 6 Å on each side of the interface, with the rest of the film rigid, and the same atoms of each slab alone. The values are those of the pair with the highest work of separation less the cost of its two cuts, which is the potential's less what the bare slabs gain in DFT. Band edges are the unstrained bulk crystals' in HSE06, plus spin–orbit shifts from r²SCAN in VASP where an element is as heavy as Cu (in a magnet, only with Se, Br, Te or I). They are lined up by the atoms' potentials in each slab's middle, and followed to the interface along any field there. Where a metal's carriers enter r²SCAN's own bands, they are read just behind the relaxed atoms. The crystals were relaxed once beforehand in VASP's r²SCAN+rVV10, and PET-MAD ranked their faces.", "check_against_measurements": {"summary": "The barriers were compared with published measurements on 249 pairs, whatever face was measured and with a pair's two barriers related by its measured gap, and were 0.45 eV off for electrons and 0.53 for holes (root mean square), with the largest misses on wide gaps. Their differences between two substrates under one metal beat predicting none, though for electrons only narrowly without the gaps of over 5 eV, but those between two metals on one substrate didn't: they were 0.44 eV off against 0.38, though 70% of those measured at 0.2 eV or more had the right sign. The works were compared with those of 62 pairs, mostly from liquid drops on ceramics or glass and then raised by 28% (the median by which the solid metals' calculated surface energies exceed their liquids' measured surface tensions), and were 0.76 J/m² too high on average, most of all on nitrides, SiC and diamond, and their differences were worse than predicting none (1.04 against 0.54 J/m²). The dipole is unchecked. Where two metals' barriers were calculated to differ by 0.65 eV or more, the measured difference was typically a third of that, so a ranking of metals is the calculation's, and may not hold in real contacts. The 25 electron barriers that were calculated at 0.6 eV or less, with 1.5 eV or more for holes, were 0.5 eV too low on average. About a fifth of the library was added after this comparison: most of its magnets, ordered alloys and semimetals, every crystal of over 24 atoms, and those with Pr, Nd or a noble gas. Eleven electron barriers with those metals, seven of them Cr's, were then 0.77 eV off, or 0.43 without Cr on BN, which was 2.2 eV too low. Three more were stopped unfinished.", "properties": {"electron barrier": {"bar": "missed, with an error in a change of substrate of 0.63 eV, against a bar of 0.40 and 1.31 for predicting no change", "least_change_taken_as_resolved": "0.65 eV"}, "hole barrier": {"bar": "missed, with an error in a change of substrate of 0.80 eV, against a bar of 0.40 and 1.71 for predicting no change", "least_change_taken_as_resolved": "0.8 eV"}}, "failed": {"a barrier's change between two metals on one substrate": "an error of 0.44 eV, against a bar of 0.40 and 0.38 for predicting no change", "work of separation": "an error in a change of 1.04 J/m², against a bar of 0.45 and 0.54 for predicting no change"}}, "known_limit": "Against measurements of liquid metals on crystals with a gap, this method's works of separation did worse than predicting no change. They are those of ideal, clean faces, and can be many times the measured ones, above all on diamond, SiC and nitrides. Our DFT code often warns that a k-mesh, which is shifted off Γ, lacks the crystal's symmetry. For 107 bulk crystals with that warning, the HSE06 gaps were within 0.1 eV of VASP's. Its effect on the slabs is untested.", "no_result": "The electrons did not reach self-consistency.", "run_times": ["structure search with the learned potential PET-MAD and D3 (164 atoms): 315 s on 16 vCPUs (AMD EPYC).", "r²SCAN+rVV10 potentials and edges of a bulk crystal in our DFT code (2 atoms): 8 s on 16 vCPUs (AMD EPYC).", "HSE06 band edges of a bulk crystal in our DFT code (2 atoms): 15 s on 16 vCPUs (AMD EPYC).", "r²SCAN+rVV10 relaxation of a slab in our DFT code, with no result: 23,283 s on 16 vCPUs (Intel Xeon).", "r²SCAN+rVV10 relaxation of a slab in our DFT code, 7 runs (64 to 164 atoms): 49 to 3,748 s each on 16 vCPUs (AMD EPYC, Intel Xeon).", "r²SCAN+rVV10 single point of a slab in our DFT code, 4 runs (64 to 100 atoms): 81 to 295 s each on 16 vCPUs (Intel Xeon).", "r²SCAN+rVV10 single point of a slab in our DFT code, 2 runs (164 atoms): 875 s each on 60 vCPUs (Intel Xeon)."]}